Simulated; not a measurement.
{"series": "Thermal ALD on θ-CuAl₂(001) with Al(CH3CH(CH2)CH3)3", "what_changes": "the metal's precursor", "about": "These values are gathered from the members' own records, and the series may have further members that aren't given here. A pair of members is compared in the methods that have both. The methods disagree on it if two put it in opposite orders, each by more than any stated margin, and it's otherwise too close to tell if one is within that margin. Signs are counted likewise. A percentage is null where the mean size is within the margin. Agreement between methods doesn't show that they're right.", "quantities": [{"quantity": "the lowest temperature at which the film grows, limited or not, in K", "methods_and_checks": ["Our own mean-field simulations of thermal ALD on one face of the film, every 25 °C from 50 to 650 °C, with rate constants from plane-wave DFT: rev-vdW-DF2's structures and vibrations, and each functional's single points. Doses are 10 Pa of the precursor for 2 s and 100 Pa of each co-reactant for 10 s. optB88-vdW is close kin to rev-vdW-DF2, and RPBE has no dispersion, which can give a molecule a false barrier to landing. The model has only the film's own surface and buries free carbon only where a quantity says so, so it can miss the decomposition that ends a real window. It assumes that by-products never return, so that an uphill cycle can run, that a dose of Si or B limits itself, and that just one layer of a compound film can react in a cycle, and mixes freely. It also assumes that H and a co-reactant's own species don't crowd the precursor's, though in DFT's layers they do. Many windows rest on that, so a note gives rev-vdW-DF2's value with shared crowding where it differs. Each cycle has its own list of steps, whose choice can change a carbon-bearing precursor's growth hundreds of times, and decide whether there is any. A full layer can jam, since a step's products need their whole size in it, which can give a false lack of growth. Growth can be very sensitive to those sizes: making one residue 7% smaller cut one cycle's a hundredfold, and giving fragments that differ only in H their own sizes, in place of one, moved some onsets by over 200 K, in several functionals alike. Growth counts as the film's where it's near its composition, the precursor doesn't go on depositing with its residues, and no one foreign solid stays favoured, with over one atom a nm² of its foreign elements on the face, through all the doses (in unlimited growth, the precursor's) of the last cycle, or of most of the last ones where they swing. One usually is after some dose, so a real film may be impure. Growth doesn't count as self-limited where a longer dose of the precursor, or of a co-reactant with Al or Zn, was found to raise the deposit steeply, to several layers. All four functionals put every checked deposition from a halide, a carbonyl or RuO4 too far uphill, by about half of its enthalpy's mean size, so a lack of growth, or etching, may be false even where they agree. This model missed our pass mark against published processes (70% of each outcome right, and temperatures within 50 K, better than guessing their median and 75% in order). So did an earlier version, whose cases guided its changes. It ran at its own doses, on flat faces, and is fitted to no case, but wasn't built blind to any. Growth counted, self-limited or not, at any temperature that the paper tried, unless one foreign solid stayed favoured. The figures are rev-vdW-DF2's. Its new cases are too few for a pass. Of 6 processes that grew the metal, it grew it in 3, but all of those are just old cases with one more dose. In 6 that grew an oxide or a nitride, it grew no metal, but nothing else either. For 7 precursors, its temperatures of decomposition were a mean 219 K from the published ones (42% of the absolute temperature; +162 K with its sign), or 120 K (23%; +40 K) if their carbon can become graphite, against 85 K for guessing their median. Many of the published ones are only upper bounds, and one is disputed. On the old cases, which are no test of the changes, it grew the metal in 19 of the 24 that did (RPBE in 4, and rev-vdW-DF2 in 2 if every adsorbate crowds every other), and wrongly in 3 of the 11 that didn't. It was off by 78 K (16%; +58 K) in 18 lowest reported temperatures of growth, against 47 K for guessing, and by 267 K (50%; +255 K) in 8 of decomposition, or 126 K (24%; +37 K) with graphite, against 86 K. Temperatures outside 50 to 650 °C count as those ends, and without graphite 9 of the 15 precursors didn't decompose below 650 °C. Most of the processes that grew the metal burn the ligands of Ru, Rh or Ir, and none confirms the model's growth from a chloride, or of a silicide or an aluminide. The model also missed our pass mark on published processes for Co, Cu, Ni, Pt, W and four nitrides, with no silicide or aluminide among them. They were listed beforehand, but the model was then changed after runs on closely related cycles, and a few weren't calculated. In rev-vdW-DF2 it grew the metal in 13 of 15 that did (7 if every adsorbate crowds every other, and 4 in RPBE), though two of those were only a Cu precursor's own decomposition. The count stayed at 13 until more of nitrogen's steps were added, which made it 14, but that came after these results had been seen, so the gain is no test. It grew the metal in just 2 of 12 more that had been set aside as poorer tests. It grew a conducting nitride in 2 of 10 that did, and only from 450 °C. Of 28 that gave an oxide, another nitride or nothing, it wrongly grew the conductor in 11 (4 with that crowding), and nothing in 14. With O₂ or O₃ as the only co-reactant, all 12 processes of Co, Cu, Ni and W really gave oxides, but it gave the metal in 7. It was off by a mean 122 K (23% of the absolute temperature; +89 K with its sign) in 11 lowest reported temperatures of growth, most of all on the nitrides, against 79 K for guessing their median. In 11 temperatures of decomposition, many only bounds and none on Cu or Ni, it was off by 264 K (51%; +264 K), or 135 K (26%; +84 K) with graphite, against 66 K. Those figures count as 650 °C the 2 that didn't grow below that, and the 7 that didn't decompose (1 with graphite)."], "members": [{"member": "Cu(P(CH3)3)(acac)", "note": "None up to 923 K in rev-vdW-DF2, r²SCAN+rVV10, optB88-vdW and RPBE. As the precursor lands, a ligand already lets go of much of its hold on the metal, so its binding includes that, and its first barriers aren't those of the whole molecule. Whether a search finds such a form is partly chance, and can make similar precursors' binding differ by over 2 eV. The precursor's carbon has no sink in the model's main runs, so any that stays shuts the face, and limits the growth by assumption. A lack of deposition by the precursor alone, or a window's upper end, is therefore no sign that it's stable. In the other limit, if its carbon can also become graphite with no barrier, which may be too easy, the precursor alone still stops up to 650 °C in rev-vdW-DF2. Other residues, or fragments that don't reach bare C, can still shut the face, so that is no sign of stability either. Near or below the simulated amounts of O*, DFT's layers rebuild the face or react, so their saturation is unsure, and a real face may go on reacting."}, {"member": "Cu(P(CH3)3)Cp", "note": "None up to 923 K in rev-vdW-DF2 and RPBE. Perhaps lower in r²SCAN+rVV10 and optB88-vdW. The cycles already deposit from 448 K in rev-vdW-DF2 (solid C), and only the favouring of that solid keeps this from counting. How much of it would form wasn't calculated. As the precursor lands, a ligand already lets go of much of its hold on the metal, so its binding includes that, and its first barriers aren't those of the whole molecule. Whether a search finds such a form is partly chance, and can make similar precursors' binding differ by over 2 eV. The precursor's carbon has no sink in the model's main runs, so any that stays shuts the face, and limits the growth by assumption. A lack of deposition by the precursor alone, or a window's upper end, is therefore no sign that it's stable. In the other limit, if its carbon can also become graphite with no barrier, which may be too easy, the precursor alone first goes on depositing at 325 °C in rev-vdW-DF2. Only bare C atoms and chains become graphite, so any other fragments can jam the face, and delay that by over 100 K. In rev-vdW-DF2 at 50 to 400 °C a dose converts or removes nearly all of the main solid in the one layer within reach, so with a deeper reach it might go on. Near or below the simulated amounts of Cu* and CH*, DFT's layers rebuild the face or react, so their saturation is unsure, and a real face may go on reacting.", "r²SCAN+rVV10": 323.0, "optB88-vdW": 323.0}, {"member": "Cu(acac)2", "note": "None up to 923 K in rev-vdW-DF2, r²SCAN+rVV10, optB88-vdW and RPBE. As the precursor lands, a ligand already lets go of much of its hold on the metal, so its binding includes that, and its first barriers aren't those of the whole molecule. Whether a search finds such a form is partly chance, and can make similar precursors' binding differ by over 2 eV. The precursor's carbon has no sink in the model's main runs, so any that stays shuts the face, and limits the growth by assumption. A lack of deposition by the precursor alone, or a window's upper end, is therefore no sign that it's stable. In the other limit, if its carbon can also become graphite with no barrier, which may be too easy, the precursor alone still stops up to 650 °C in rev-vdW-DF2. Other residues, or fragments that don't reach bare C, can still shut the face, so that is no sign of stability either. Near or below the simulated amounts of O*, DFT's layers rebuild the face or react, so their saturation is unsure, and a real face may go on reacting."}, {"member": "Cu(dmap)2", "note": "None up to 923 K in rev-vdW-DF2, r²SCAN+rVV10, optB88-vdW and RPBE. As the precursor lands, a ligand already lets go of much of its hold on the metal, so its binding includes that, and its first barriers aren't those of the whole molecule. Whether a search finds such a form is partly chance, and can make similar precursors' binding differ by over 2 eV. The precursor's carbon has no sink in the model's main runs, so any that stays shuts the face, and limits the growth by assumption. A lack of deposition by the precursor alone, or a window's upper end, is therefore no sign that it's stable. In the other limit, if its carbon can also become graphite with no barrier, which may be too easy, the precursor alone still stops up to 650 °C in rev-vdW-DF2. Other residues, or fragments that don't reach bare C, can still shut the face, so that is no sign of stability either. Near or below the simulated amounts of Cu*, dmap* and O*, DFT's layers rebuild the face or react, so their saturation is unsure, and a real face may go on reacting."}, {"member": "Cu(hfac)(cod)", "note": "None up to 923 K in rev-vdW-DF2, r²SCAN+rVV10, optB88-vdW and RPBE. As the precursor lands, a ligand already lets go of much of its hold on the metal, so its binding includes that, and its first barriers aren't those of the whole molecule. Whether a search finds such a form is partly chance, and can make similar precursors' binding differ by over 2 eV. The precursor's carbon has no sink in the model's main runs, so any that stays shuts the face, and limits the growth by assumption. A lack of deposition by the precursor alone, or a window's upper end, is therefore no sign that it's stable. In the other limit, if its carbon can also become graphite with no barrier, which may be too easy, the precursor alone still stops up to 650 °C in rev-vdW-DF2. Other residues, or fragments that don't reach bare C, can still shut the face, so that is no sign of stability either. Near or below the simulated amounts of F*, DFT's layers rebuild the face or react, so their saturation is unsure, and a real face may go on reacting."}, {"member": "Cu(hfac)(vtms)", "note": "None up to 923 K in rev-vdW-DF2, r²SCAN+rVV10, optB88-vdW and RPBE. The precursor's carbon has no sink in the model's main runs, so any that stays shuts the face, and limits the growth by assumption. A lack of deposition by the precursor alone, or a window's upper end, is therefore no sign that it's stable. In the other limit, if its carbon can also become graphite with no barrier, which may be too easy, the precursor alone still stops up to 650 °C in rev-vdW-DF2. Other residues, or fragments that don't reach bare C, can still shut the face, so that is no sign of stability either. Near or below the simulated amounts of F*, DFT's layers rebuild the face or react, so their saturation is unsure, and a real face may go on reacting."}, {"member": "Cu(hfac)2", "note": "None up to 923 K in rev-vdW-DF2, r²SCAN+rVV10, optB88-vdW and RPBE. As the precursor lands, a ligand already lets go of much of its hold on the metal, so its binding includes that, and its first barriers aren't those of the whole molecule. Whether a search finds such a form is partly chance, and can make similar precursors' binding differ by over 2 eV. The precursor's carbon has no sink in the model's main runs, so any that stays shuts the face, and limits the growth by assumption. A lack of deposition by the precursor alone, or a window's upper end, is therefore no sign that it's stable. In the other limit, if its carbon can also become graphite with no barrier, which may be too easy, the precursor alone still stops up to 650 °C in rev-vdW-DF2. Other residues, or fragments that don't reach bare C, can still shut the face, so that is no sign of stability either. Near or below the simulated amounts of F*, DFT's layers rebuild the face or react, so their saturation is unsure, and a real face may go on reacting."}, {"member": "[Cu(Me-amd)]2", "note": "None up to 923 K in rev-vdW-DF2, r²SCAN+rVV10, optB88-vdW and RPBE. Any metal from the precursor by itself grows at this compound face's rates, though it would soon cover the face, so such growth may be false. As the precursor lands, a ligand already lets go of much of its hold on the metal, so its binding includes that, and its first barriers aren't those of the whole molecule. Whether a search finds such a form is partly chance, and can make similar precursors' binding differ by over 2 eV. The precursor's carbon has no sink in the model's main runs, so any that stays shuts the face, and limits the growth by assumption. A lack of deposition by the precursor alone, or a window's upper end, is therefore no sign that it's stable. In the other limit, if its carbon can also become graphite with no barrier, which may be too easy, the precursor alone first goes on depositing at 625 °C in rev-vdW-DF2. Only bare C atoms and chains become graphite, so any other fragments can jam the face, and delay that by over 100 K. At 325 °C in optB88-vdW the cycles don't settle, but swing, and their mean is given. Such swings need the model's uniform layer, and may not be real. Near or below the simulated amounts of Cu* and N*, DFT's layers rebuild the face or react, so their saturation is unsure, and a real face may go on reacting."}, {"member": "[Cu(iPr-amd)]2", "note": "None up to 923 K in rev-vdW-DF2, r²SCAN+rVV10, optB88-vdW and RPBE. The cycles already deposit from 473 K in rev-vdW-DF2 (solid AlN) and 473 K in optB88-vdW (solid AlN), and only the favouring of that solid keeps this from counting. How much of it would form wasn't calculated. As the precursor lands, a ligand already lets go of much of its hold on the metal, so its binding includes that, and its first barriers aren't those of the whole molecule. Whether a search finds such a form is partly chance, and can make similar precursors' binding differ by over 2 eV. The precursor's carbon has no sink in the model's main runs, so any that stays shuts the face, and limits the growth by assumption. A lack of deposition by the precursor alone, or a window's upper end, is therefore no sign that it's stable. In the other limit, if its carbon can also become graphite with no barrier, which may be too easy, the precursor alone still stops up to 650 °C in rev-vdW-DF2. Other residues, or fragments that don't reach bare C, can still shut the face, so that is no sign of stability either. At 225 to 250 °C in rev-vdW-DF2; 200 to 250 °C in optB88-vdW the cycles don't settle, but swing, and their mean is given. Such swings need the model's uniform layer, and may not be real. Near or below the simulated amounts of N*, DFT's layers rebuild the face or react, so their saturation is unsure, and a real face may go on reacting."}, {"member": "[CuCl]3", "note": "None up to 923 K in rev-vdW-DF2, r²SCAN+rVV10, optB88-vdW and RPBE. The cycles already deposit from 323 K in rev-vdW-DF2 (solid AlCl3), and only the favouring of that solid keeps this from counting. How much of it would form wasn't calculated. For this halide the functionals may err downhill. rev-vdW-DF2's enthalpy of 1/4 [CuCl]4(g) → Cu(s) + 1/2 Cl2(g) at 25 °C is 0.72 eV, 28% under ωB97M-V's 1.00 (which uses the metal's measured sublimation), and optB88-vdW's is near it. So their growth, above all by the precursor alone, may be false or begin too cold. Any metal from the precursor by itself grows at this compound face's rates, though it would soon cover the face, so such growth may be false. AlCl3 leaves as fast as its vapour pressure in the model allows at 50 °C in rev-vdW-DF2; 75 to 100 °C in r²SCAN+rVV10; 50 to 100 °C in optB88-vdW. That rate is an upper bound, and the pressure can be several powers of ten off, so any etching, onset or end of growth there is unsure. In rev-vdW-DF2 CuCl's dose is over 10,000 times its vapour pressure at 50 °C, so it would probably just condense there. The model doesn't let it, so any growth there may be false. At 50 °C in optB88-vdW the cycles don't settle, but swing, and their mean is given. Such swings need the model's uniform layer, and may not be real. In rev-vdW-DF2 at 50 to 400 °C a dose converts or removes nearly all of the main solid in the one layer within reach, so with a deeper reach it might go on. Near or below the simulated amounts of Cu*, CH* and Cl*, DFT's layers rebuild the face or react, so their saturation is unsure, and a real face may go on reacting."}, {"member": "[CuI]3", "note": "None up to 923 K in rev-vdW-DF2, optB88-vdW and RPBE. For this halide the functionals may err downhill. rev-vdW-DF2's enthalpy of 1/4 [CuI]4(g) → Cu(s) + 1/2 I2(g) at 25 °C is 0.16 eV, 62% under ωB97M-V's 0.42 (which uses the metal's measured sublimation), and optB88-vdW's is near it. So their growth, above all by the precursor alone, may be false or begin too cold. Any metal from the precursor by itself grows at this compound face's rates, though it would soon cover the face, so such growth may be false. AlI3 leaves as fast as its vapour pressure in the model allows at 50 to 100 °C in optB88-vdW. That rate is an upper bound, and the pressure can be several powers of ten off, so any etching, onset or end of growth there is unsure. In rev-vdW-DF2 CuI's dose is over 10,000 times its vapour pressure at 50 to 175 °C, so it would probably just condense there. The model doesn't let it, so any growth there may be false. At 50 °C in rev-vdW-DF2; 50 to 75 °C in optB88-vdW the cycles don't settle, but swing, and their mean is given. Such swings need the model's uniform layer, and may not be real. In rev-vdW-DF2 at 50 to 275 °C a dose converts or removes nearly all of the main solid in the one layer within reach, so with a deeper reach it might go on. Near or below the simulated amounts of Cu*, CH* and I*, DFT's layers rebuild the face or react, so their saturation is unsure, and a real face may go on reacting.", "r²SCAN+rVV10": 348.0}]}, {"quantity": "the lowest temperature at which the precursor by itself goes on depositing its metal, or a carbide, nitride, oxide or phosphide of it, in K", "methods_and_checks": ["Our own mean-field simulations of thermal ALD on one face of the film, every 25 °C from 50 to 650 °C, with rate constants from plane-wave DFT: rev-vdW-DF2's structures and vibrations, and each functional's single points. Doses are 10 Pa of the precursor for 2 s and 100 Pa of each co-reactant for 10 s. optB88-vdW is close kin to rev-vdW-DF2, and RPBE has no dispersion, which can give a molecule a false barrier to landing. The model has only the film's own surface and buries free carbon only where a quantity says so, so it can miss the decomposition that ends a real window. It assumes that by-products never return, so that an uphill cycle can run, that a dose of Si or B limits itself, and that just one layer of a compound film can react in a cycle, and mixes freely. It also assumes that H and a co-reactant's own species don't crowd the precursor's, though in DFT's layers they do. Many windows rest on that, so a note gives rev-vdW-DF2's value with shared crowding where it differs. Each cycle has its own list of steps, whose choice can change a carbon-bearing precursor's growth hundreds of times, and decide whether there is any. A full layer can jam, since a step's products need their whole size in it, which can give a false lack of growth. Growth can be very sensitive to those sizes: making one residue 7% smaller cut one cycle's a hundredfold, and giving fragments that differ only in H their own sizes, in place of one, moved some onsets by over 200 K, in several functionals alike. Growth counts as the film's where it's near its composition, the precursor doesn't go on depositing with its residues, and no one foreign solid stays favoured, with over one atom a nm² of its foreign elements on the face, through all the doses (in unlimited growth, the precursor's) of the last cycle, or of most of the last ones where they swing. One usually is after some dose, so a real film may be impure. Growth doesn't count as self-limited where a longer dose of the precursor, or of a co-reactant with Al or Zn, was found to raise the deposit steeply, to several layers. All four functionals put every checked deposition from a halide, a carbonyl or RuO4 too far uphill, by about half of its enthalpy's mean size, so a lack of growth, or etching, may be false even where they agree. This model missed our pass mark against published processes (70% of each outcome right, and temperatures within 50 K, better than guessing their median and 75% in order). So did an earlier version, whose cases guided its changes. It ran at its own doses, on flat faces, and is fitted to no case, but wasn't built blind to any. Growth counted, self-limited or not, at any temperature that the paper tried, unless one foreign solid stayed favoured. The figures are rev-vdW-DF2's. Its new cases are too few for a pass. Of 6 processes that grew the metal, it grew it in 3, but all of those are just old cases with one more dose. In 6 that grew an oxide or a nitride, it grew no metal, but nothing else either. For 7 precursors, its temperatures of decomposition were a mean 219 K from the published ones (42% of the absolute temperature; +162 K with its sign), or 120 K (23%; +40 K) if their carbon can become graphite, against 85 K for guessing their median. Many of the published ones are only upper bounds, and one is disputed. On the old cases, which are no test of the changes, it grew the metal in 19 of the 24 that did (RPBE in 4, and rev-vdW-DF2 in 2 if every adsorbate crowds every other), and wrongly in 3 of the 11 that didn't. It was off by 78 K (16%; +58 K) in 18 lowest reported temperatures of growth, against 47 K for guessing, and by 267 K (50%; +255 K) in 8 of decomposition, or 126 K (24%; +37 K) with graphite, against 86 K. Temperatures outside 50 to 650 °C count as those ends, and without graphite 9 of the 15 precursors didn't decompose below 650 °C. Most of the processes that grew the metal burn the ligands of Ru, Rh or Ir, and none confirms the model's growth from a chloride, or of a silicide or an aluminide. The model also missed our pass mark on published processes for Co, Cu, Ni, Pt, W and four nitrides, with no silicide or aluminide among them. They were listed beforehand, but the model was then changed after runs on closely related cycles, and a few weren't calculated. In rev-vdW-DF2 it grew the metal in 13 of 15 that did (7 if every adsorbate crowds every other, and 4 in RPBE), though two of those were only a Cu precursor's own decomposition. The count stayed at 13 until more of nitrogen's steps were added, which made it 14, but that came after these results had been seen, so the gain is no test. It grew the metal in just 2 of 12 more that had been set aside as poorer tests. It grew a conducting nitride in 2 of 10 that did, and only from 450 °C. Of 28 that gave an oxide, another nitride or nothing, it wrongly grew the conductor in 11 (4 with that crowding), and nothing in 14. With O₂ or O₃ as the only co-reactant, all 12 processes of Co, Cu, Ni and W really gave oxides, but it gave the metal in 7. It was off by a mean 122 K (23% of the absolute temperature; +89 K with its sign) in 11 lowest reported temperatures of growth, most of all on the nitrides, against 79 K for guessing their median. In 11 temperatures of decomposition, many only bounds and none on Cu or Ni, it was off by 264 K (51%; +264 K), or 135 K (26%; +84 K) with graphite, against 66 K. Those figures count as 650 °C the 2 that didn't grow below that, and the 7 that didn't decompose (1 with graphite)."], "members": [{"member": "Cu(P(CH3)3)(acac)", "note": "No temperature can be given in rev-vdW-DF2, r²SCAN+rVV10, optB88-vdW and RPBE. As the precursor lands, a ligand already lets go of much of its hold on the metal, so its binding includes that, and its first barriers aren't those of the whole molecule. Whether a search finds such a form is partly chance, and can make similar precursors' binding differ by over 2 eV. The precursor's carbon has no sink in the model's main runs, so any that stays shuts the face, and limits the growth by assumption. A lack of deposition by the precursor alone, or a window's upper end, is therefore no sign that it's stable. In the other limit, if its carbon can also become graphite with no barrier, which may be too easy, the precursor alone still stops up to 650 °C in rev-vdW-DF2. Other residues, or fragments that don't reach bare C, can still shut the face, so that is no sign of stability either. Near or below the simulated amounts of O*, DFT's layers rebuild the face or react, so their saturation is unsure, and a real face may go on reacting."}, {"member": "Cu(P(CH3)3)Cp", "note": "No temperature can be given in rev-vdW-DF2, r²SCAN+rVV10, optB88-vdW and RPBE. As the precursor lands, a ligand already lets go of much of its hold on the metal, so its binding includes that, and its first barriers aren't those of the whole molecule. Whether a search finds such a form is partly chance, and can make similar precursors' binding differ by over 2 eV. The precursor's carbon has no sink in the model's main runs, so any that stays shuts the face, and limits the growth by assumption. A lack of deposition by the precursor alone, or a window's upper end, is therefore no sign that it's stable. In the other limit, if its carbon can also become graphite with no barrier, which may be too easy, the precursor alone first goes on depositing at 325 °C in rev-vdW-DF2. Only bare C atoms and chains become graphite, so any other fragments can jam the face, and delay that by over 100 K. Near or below the simulated amounts of Cu* and CH*, DFT's layers rebuild the face or react, so their saturation is unsure, and a real face may go on reacting."}, {"member": "Cu(acac)2", "note": "No temperature can be given in rev-vdW-DF2, r²SCAN+rVV10, optB88-vdW and RPBE. As the precursor lands, a ligand already lets go of much of its hold on the metal, so its binding includes that, and its first barriers aren't those of the whole molecule. Whether a search finds such a form is partly chance, and can make similar precursors' binding differ by over 2 eV. The precursor's carbon has no sink in the model's main runs, so any that stays shuts the face, and limits the growth by assumption. A lack of deposition by the precursor alone, or a window's upper end, is therefore no sign that it's stable. In the other limit, if its carbon can also become graphite with no barrier, which may be too easy, the precursor alone still stops up to 650 °C in rev-vdW-DF2. Other residues, or fragments that don't reach bare C, can still shut the face, so that is no sign of stability either. Near or below the simulated amounts of O*, DFT's layers rebuild the face or react, so their saturation is unsure, and a real face may go on reacting."}, {"member": "Cu(dmap)2", "note": "No temperature can be given in rev-vdW-DF2, r²SCAN+rVV10, optB88-vdW and RPBE. As the precursor lands, a ligand already lets go of much of its hold on the metal, so its binding includes that, and its first barriers aren't those of the whole molecule. Whether a search finds such a form is partly chance, and can make similar precursors' binding differ by over 2 eV. The precursor's carbon has no sink in the model's main runs, so any that stays shuts the face, and limits the growth by assumption. A lack of deposition by the precursor alone, or a window's upper end, is therefore no sign that it's stable. In the other limit, if its carbon can also become graphite with no barrier, which may be too easy, the precursor alone still stops up to 650 °C in rev-vdW-DF2. Other residues, or fragments that don't reach bare C, can still shut the face, so that is no sign of stability either. Near or below the simulated amounts of Cu*, dmap* and O*, DFT's layers rebuild the face or react, so their saturation is unsure, and a real face may go on reacting."}, {"member": "Cu(hfac)(cod)", "note": "No temperature can be given in rev-vdW-DF2, r²SCAN+rVV10, optB88-vdW and RPBE. As the precursor lands, a ligand already lets go of much of its hold on the metal, so its binding includes that, and its first barriers aren't those of the whole molecule. Whether a search finds such a form is partly chance, and can make similar precursors' binding differ by over 2 eV. The precursor's carbon has no sink in the model's main runs, so any that stays shuts the face, and limits the growth by assumption. A lack of deposition by the precursor alone, or a window's upper end, is therefore no sign that it's stable. In the other limit, if its carbon can also become graphite with no barrier, which may be too easy, the precursor alone still stops up to 650 °C in rev-vdW-DF2. Other residues, or fragments that don't reach bare C, can still shut the face, so that is no sign of stability either. Near or below the simulated amounts of F*, DFT's layers rebuild the face or react, so their saturation is unsure, and a real face may go on reacting."}, {"member": "Cu(hfac)(vtms)", "note": "No temperature can be given in rev-vdW-DF2, r²SCAN+rVV10, optB88-vdW and RPBE. The precursor's carbon has no sink in the model's main runs, so any that stays shuts the face, and limits the growth by assumption. A lack of deposition by the precursor alone, or a window's upper end, is therefore no sign that it's stable. In the other limit, if its carbon can also become graphite with no barrier, which may be too easy, the precursor alone still stops up to 650 °C in rev-vdW-DF2. Other residues, or fragments that don't reach bare C, can still shut the face, so that is no sign of stability either. Near or below the simulated amounts of F*, DFT's layers rebuild the face or react, so their saturation is unsure, and a real face may go on reacting."}, {"member": "Cu(hfac)2", "note": "No temperature can be given in rev-vdW-DF2, r²SCAN+rVV10, optB88-vdW and RPBE. As the precursor lands, a ligand already lets go of much of its hold on the metal, so its binding includes that, and its first barriers aren't those of the whole molecule. Whether a search finds such a form is partly chance, and can make similar precursors' binding differ by over 2 eV. The precursor's carbon has no sink in the model's main runs, so any that stays shuts the face, and limits the growth by assumption. A lack of deposition by the precursor alone, or a window's upper end, is therefore no sign that it's stable. In the other limit, if its carbon can also become graphite with no barrier, which may be too easy, the precursor alone still stops up to 650 °C in rev-vdW-DF2. Other residues, or fragments that don't reach bare C, can still shut the face, so that is no sign of stability either. Near or below the simulated amounts of F*, DFT's layers rebuild the face or react, so their saturation is unsure, and a real face may go on reacting."}, {"member": "[Cu(Me-amd)]2", "note": "No temperature can be given in RPBE. With shared crowding, none. Any metal from the precursor by itself grows at this compound face's rates, though it would soon cover the face, so such growth may be false. As the precursor lands, a ligand already lets go of much of its hold on the metal, so its binding includes that, and its first barriers aren't those of the whole molecule. Whether a search finds such a form is partly chance, and can make similar precursors' binding differ by over 2 eV. The precursor's carbon has no sink in the model's main runs, so any that stays shuts the face, and limits the growth by assumption. A lack of deposition by the precursor alone, or a window's upper end, is therefore no sign that it's stable. In the other limit, if its carbon can also become graphite with no barrier, which may be too easy, the precursor alone first goes on depositing at 625 °C in rev-vdW-DF2. Only bare C atoms and chains become graphite, so any other fragments can jam the face, and delay that by over 100 K. Near or below the simulated amounts of Cu* and N*, DFT's layers rebuild the face or react, so their saturation is unsure, and a real face may go on reacting.", "rev-vdW-DF2": 848.0, "r²SCAN+rVV10": 923.0, "optB88-vdW": 873.0}, {"member": "[Cu(iPr-amd)]2", "note": "No temperature can be given in rev-vdW-DF2, r²SCAN+rVV10, optB88-vdW and RPBE. As the precursor lands, a ligand already lets go of much of its hold on the metal, so its binding includes that, and its first barriers aren't those of the whole molecule. Whether a search finds such a form is partly chance, and can make similar precursors' binding differ by over 2 eV. The precursor's carbon has no sink in the model's main runs, so any that stays shuts the face, and limits the growth by assumption. A lack of deposition by the precursor alone, or a window's upper end, is therefore no sign that it's stable. In the other limit, if its carbon can also become graphite with no barrier, which may be too easy, the precursor alone still stops up to 650 °C in rev-vdW-DF2. Other residues, or fragments that don't reach bare C, can still shut the face, so that is no sign of stability either. Near or below the simulated amounts of N*, DFT's layers rebuild the face or react, so their saturation is unsure, and a real face may go on reacting."}, {"member": "[CuCl]3", "note": "None up to 923 K in RPBE. For this halide the functionals may err downhill. rev-vdW-DF2's enthalpy of 1/4 [CuCl]4(g) → Cu(s) + 1/2 Cl2(g) at 25 °C is 0.72 eV, 28% under ωB97M-V's 1.00 (which uses the metal's measured sublimation), and optB88-vdW's is near it. So their growth, above all by the precursor alone, may be false or begin too cold. Any metal from the precursor by itself grows at this compound face's rates, though it would soon cover the face, so such growth may be false. In rev-vdW-DF2 CuCl's dose is over 10,000 times its vapour pressure at 50 °C, so it would probably just condense there. The model doesn't let it, so any growth there may be false. Near or below the simulated amounts of Cu* and Cl*, DFT's layers rebuild the face or react, so their saturation is unsure, and a real face may go on reacting.", "rev-vdW-DF2": 748.0, "r²SCAN+rVV10": 798.0, "optB88-vdW": 798.0}, {"member": "[CuI]3", "note": "For this halide the functionals may err downhill. rev-vdW-DF2's enthalpy of 1/4 [CuI]4(g) → Cu(s) + 1/2 I2(g) at 25 °C is 0.16 eV, 62% under ωB97M-V's 0.42 (which uses the metal's measured sublimation), and optB88-vdW's is near it. So their growth, above all by the precursor alone, may be false or begin too cold. Any metal from the precursor by itself grows at this compound face's rates, though it would soon cover the face, so such growth may be false. In rev-vdW-DF2 CuI's dose is over 10,000 times its vapour pressure at 50 to 175 °C, so it would probably just condense there. The model doesn't let it, so any growth there may be false. Near or below the simulated amounts of Cu* and I*, DFT's layers rebuild the face or react, so their saturation is unsure, and a real face may go on reacting.", "rev-vdW-DF2": 398.0, "r²SCAN+rVV10": 498.0, "optB88-vdW": 398.0, "RPBE": 498.0}], "agreement": {"margin": 25.0, "all methods but RPBE": {"on_each_member's_sign": {"agree": 3, "disagree": 0}, "on_each_pair's_order": {"agree": 3, "disagree": 0}}, "all methods": {"on_each_member's_sign": {"agree": 3, "disagree": 0}, "on_each_pair's_order": {"agree": 3, "disagree": 0}}, "r²SCAN+rVV10 against rev-vdW-DF2": {"on_each_member's_sign": {"agree": 3, "disagree": 0}, "on_each_pair's_order": {"agree": 3, "disagree": 0}, "mean_difference": 75.0, "mean_absolute_difference_as_percent_of_the_mean_size": 11.3, "mean_absolute_difference_in_changes_between_members_as_percent_of_their_mean_size": 11.1}, "optB88-vdW against rev-vdW-DF2": {"on_each_member's_sign": {"agree": 3, "disagree": 0}, "on_each_pair's_order": {"agree": 3, "disagree": 0}, "mean_difference": 25.0, "mean_absolute_difference_as_percent_of_the_mean_size": 3.8, "mean_absolute_difference_in_changes_between_members_as_percent_of_their_mean_size": 11.1}}}, {"quantity": "the lowest temperature at which one dose of the precursor by itself leaves a C atom a nm² in broken ligands, in K", "methods_and_checks": ["Our own mean-field simulations of thermal ALD on one face of the film, every 25 °C from 50 to 650 °C, with rate constants from plane-wave DFT: rev-vdW-DF2's structures and vibrations, and each functional's single points. Doses are 10 Pa of the precursor for 2 s and 100 Pa of each co-reactant for 10 s. optB88-vdW is close kin to rev-vdW-DF2, and RPBE has no dispersion, which can give a molecule a false barrier to landing. The model has only the film's own surface and buries free carbon only where a quantity says so, so it can miss the decomposition that ends a real window. It assumes that by-products never return, so that an uphill cycle can run, that a dose of Si or B limits itself, and that just one layer of a compound film can react in a cycle, and mixes freely. It also assumes that H and a co-reactant's own species don't crowd the precursor's, though in DFT's layers they do. Many windows rest on that, so a note gives rev-vdW-DF2's value with shared crowding where it differs. Each cycle has its own list of steps, whose choice can change a carbon-bearing precursor's growth hundreds of times, and decide whether there is any. A full layer can jam, since a step's products need their whole size in it, which can give a false lack of growth. Growth can be very sensitive to those sizes: making one residue 7% smaller cut one cycle's a hundredfold, and giving fragments that differ only in H their own sizes, in place of one, moved some onsets by over 200 K, in several functionals alike. Growth counts as the film's where it's near its composition, the precursor doesn't go on depositing with its residues, and no one foreign solid stays favoured, with over one atom a nm² of its foreign elements on the face, through all the doses (in unlimited growth, the precursor's) of the last cycle, or of most of the last ones where they swing. One usually is after some dose, so a real film may be impure. Growth doesn't count as self-limited where a longer dose of the precursor, or of a co-reactant with Al or Zn, was found to raise the deposit steeply, to several layers. All four functionals put every checked deposition from a halide, a carbonyl or RuO4 too far uphill, by about half of its enthalpy's mean size, so a lack of growth, or etching, may be false even where they agree. This model missed our pass mark against published processes (70% of each outcome right, and temperatures within 50 K, better than guessing their median and 75% in order). So did an earlier version, whose cases guided its changes. It ran at its own doses, on flat faces, and is fitted to no case, but wasn't built blind to any. Growth counted, self-limited or not, at any temperature that the paper tried, unless one foreign solid stayed favoured. The figures are rev-vdW-DF2's. Its new cases are too few for a pass. Of 6 processes that grew the metal, it grew it in 3, but all of those are just old cases with one more dose. In 6 that grew an oxide or a nitride, it grew no metal, but nothing else either. For 7 precursors, its temperatures of decomposition were a mean 219 K from the published ones (42% of the absolute temperature; +162 K with its sign), or 120 K (23%; +40 K) if their carbon can become graphite, against 85 K for guessing their median. Many of the published ones are only upper bounds, and one is disputed. On the old cases, which are no test of the changes, it grew the metal in 19 of the 24 that did (RPBE in 4, and rev-vdW-DF2 in 2 if every adsorbate crowds every other), and wrongly in 3 of the 11 that didn't. It was off by 78 K (16%; +58 K) in 18 lowest reported temperatures of growth, against 47 K for guessing, and by 267 K (50%; +255 K) in 8 of decomposition, or 126 K (24%; +37 K) with graphite, against 86 K. Temperatures outside 50 to 650 °C count as those ends, and without graphite 9 of the 15 precursors didn't decompose below 650 °C. Most of the processes that grew the metal burn the ligands of Ru, Rh or Ir, and none confirms the model's growth from a chloride, or of a silicide or an aluminide. The model also missed our pass mark on published processes for Co, Cu, Ni, Pt, W and four nitrides, with no silicide or aluminide among them. They were listed beforehand, but the model was then changed after runs on closely related cycles, and a few weren't calculated. In rev-vdW-DF2 it grew the metal in 13 of 15 that did (7 if every adsorbate crowds every other, and 4 in RPBE), though two of those were only a Cu precursor's own decomposition. The count stayed at 13 until more of nitrogen's steps were added, which made it 14, but that came after these results had been seen, so the gain is no test. It grew the metal in just 2 of 12 more that had been set aside as poorer tests. It grew a conducting nitride in 2 of 10 that did, and only from 450 °C. Of 28 that gave an oxide, another nitride or nothing, it wrongly grew the conductor in 11 (4 with that crowding), and nothing in 14. With O₂ or O₃ as the only co-reactant, all 12 processes of Co, Cu, Ni and W really gave oxides, but it gave the metal in 7. It was off by a mean 122 K (23% of the absolute temperature; +89 K with its sign) in 11 lowest reported temperatures of growth, most of all on the nitrides, against 79 K for guessing their median. In 11 temperatures of decomposition, many only bounds and none on Cu or Ni, it was off by 264 K (51%; +264 K), or 135 K (26%; +84 K) with graphite, against 66 K. Those figures count as 650 °C the 2 that didn't grow below that, and the 7 that didn't decompose (1 with graphite)."], "members": [{"member": "Cu(P(CH3)3)(acac)", "note": "Perhaps lower in rev-vdW-DF2, r²SCAN+rVV10, optB88-vdW and RPBE. As the precursor lands, a ligand already lets go of much of its hold on the metal, so its binding includes that, and its first barriers aren't those of the whole molecule. Whether a search finds such a form is partly chance, and can make similar precursors' binding differ by over 2 eV. The precursor's carbon has no sink in the model's main runs, so any that stays shuts the face, and limits the growth by assumption. A lack of deposition by the precursor alone, or a window's upper end, is therefore no sign that it's stable. In the other limit, if its carbon can also become graphite with no barrier, which may be too easy, the precursor alone still stops up to 650 °C in rev-vdW-DF2. Other residues, or fragments that don't reach bare C, can still shut the face, so that is no sign of stability either. Near or below the simulated amounts of O*, DFT's layers rebuild the face or react, so their saturation is unsure, and a real face may go on reacting.", "rev-vdW-DF2": 323.0, "r²SCAN+rVV10": 323.0, "optB88-vdW": 323.0, "RPBE": 323.0}, {"member": "Cu(P(CH3)3)Cp", "note": "As the precursor lands, a ligand already lets go of much of its hold on the metal, so its binding includes that, and its first barriers aren't those of the whole molecule. Whether a search finds such a form is partly chance, and can make similar precursors' binding differ by over 2 eV. The precursor's carbon has no sink in the model's main runs, so any that stays shuts the face, and limits the growth by assumption. A lack of deposition by the precursor alone, or a window's upper end, is therefore no sign that it's stable. In the other limit, if its carbon can also become graphite with no barrier, which may be too easy, the precursor alone first goes on depositing at 325 °C in rev-vdW-DF2. Only bare C atoms and chains become graphite, so any other fragments can jam the face, and delay that by over 100 K. Near or below the simulated amounts of Cu* and CH*, DFT's layers rebuild the face or react, so their saturation is unsure, and a real face may go on reacting.", "rev-vdW-DF2": 448.0, "r²SCAN+rVV10": 398.0, "optB88-vdW": 448.0, "RPBE": 523.0}, {"member": "Cu(acac)2", "note": "Perhaps lower in rev-vdW-DF2, r²SCAN+rVV10, optB88-vdW and RPBE. As the precursor lands, a ligand already lets go of much of its hold on the metal, so its binding includes that, and its first barriers aren't those of the whole molecule. Whether a search finds such a form is partly chance, and can make similar precursors' binding differ by over 2 eV. The precursor's carbon has no sink in the model's main runs, so any that stays shuts the face, and limits the growth by assumption. A lack of deposition by the precursor alone, or a window's upper end, is therefore no sign that it's stable. In the other limit, if its carbon can also become graphite with no barrier, which may be too easy, the precursor alone still stops up to 650 °C in rev-vdW-DF2. Other residues, or fragments that don't reach bare C, can still shut the face, so that is no sign of stability either. Near or below the simulated amounts of O*, DFT's layers rebuild the face or react, so their saturation is unsure, and a real face may go on reacting.", "rev-vdW-DF2": 323.0, "r²SCAN+rVV10": 323.0, "optB88-vdW": 323.0, "RPBE": 323.0}, {"member": "Cu(dmap)2", "note": "Perhaps lower in RPBE. With shared crowding, 398 K. As the precursor lands, a ligand already lets go of much of its hold on the metal, so its binding includes that, and its first barriers aren't those of the whole molecule. Whether a search finds such a form is partly chance, and can make similar precursors' binding differ by over 2 eV. The precursor's carbon has no sink in the model's main runs, so any that stays shuts the face, and limits the growth by assumption. A lack of deposition by the precursor alone, or a window's upper end, is therefore no sign that it's stable. In the other limit, if its carbon can also become graphite with no barrier, which may be too easy, the precursor alone still stops up to 650 °C in rev-vdW-DF2. Other residues, or fragments that don't reach bare C, can still shut the face, so that is no sign of stability either. Near or below the simulated amounts of Cu*, dmap* and O*, DFT's layers rebuild the face or react, so their saturation is unsure, and a real face may go on reacting.", "rev-vdW-DF2": 423.0, "r²SCAN+rVV10": 423.0, "optB88-vdW": 448.0, "RPBE": 323.0}, {"member": "Cu(hfac)(cod)", "note": "Perhaps lower in rev-vdW-DF2, r²SCAN+rVV10, optB88-vdW and RPBE. As the precursor lands, a ligand already lets go of much of its hold on the metal, so its binding includes that, and its first barriers aren't those of the whole molecule. Whether a search finds such a form is partly chance, and can make similar precursors' binding differ by over 2 eV. The precursor's carbon has no sink in the model's main runs, so any that stays shuts the face, and limits the growth by assumption. A lack of deposition by the precursor alone, or a window's upper end, is therefore no sign that it's stable. In the other limit, if its carbon can also become graphite with no barrier, which may be too easy, the precursor alone still stops up to 650 °C in rev-vdW-DF2. Other residues, or fragments that don't reach bare C, can still shut the face, so that is no sign of stability either. Near or below the simulated amounts of F*, DFT's layers rebuild the face or react, so their saturation is unsure, and a real face may go on reacting.", "rev-vdW-DF2": 323.0, "r²SCAN+rVV10": 323.0, "optB88-vdW": 323.0, "RPBE": 323.0}, {"member": "Cu(hfac)(vtms)", "note": "Perhaps lower in rev-vdW-DF2, r²SCAN+rVV10, optB88-vdW and RPBE. The precursor's carbon has no sink in the model's main runs, so any that stays shuts the face, and limits the growth by assumption. A lack of deposition by the precursor alone, or a window's upper end, is therefore no sign that it's stable. In the other limit, if its carbon can also become graphite with no barrier, which may be too easy, the precursor alone still stops up to 650 °C in rev-vdW-DF2. Other residues, or fragments that don't reach bare C, can still shut the face, so that is no sign of stability either. Near or below the simulated amounts of F*, DFT's layers rebuild the face or react, so their saturation is unsure, and a real face may go on reacting.", "rev-vdW-DF2": 323.0, "r²SCAN+rVV10": 323.0, "optB88-vdW": 323.0, "RPBE": 323.0}, {"member": "Cu(hfac)2", "note": "Perhaps lower in rev-vdW-DF2, r²SCAN+rVV10, optB88-vdW and RPBE. As the precursor lands, a ligand already lets go of much of its hold on the metal, so its binding includes that, and its first barriers aren't those of the whole molecule. Whether a search finds such a form is partly chance, and can make similar precursors' binding differ by over 2 eV. The precursor's carbon has no sink in the model's main runs, so any that stays shuts the face, and limits the growth by assumption. A lack of deposition by the precursor alone, or a window's upper end, is therefore no sign that it's stable. In the other limit, if its carbon can also become graphite with no barrier, which may be too easy, the precursor alone still stops up to 650 °C in rev-vdW-DF2. Other residues, or fragments that don't reach bare C, can still shut the face, so that is no sign of stability either. Near or below the simulated amounts of F*, DFT's layers rebuild the face or react, so their saturation is unsure, and a real face may go on reacting.", "rev-vdW-DF2": 323.0, "r²SCAN+rVV10": 323.0, "optB88-vdW": 323.0, "RPBE": 323.0}, {"member": "[Cu(Me-amd)]2", "note": "Perhaps lower in rev-vdW-DF2, r²SCAN+rVV10, optB88-vdW and RPBE. Any metal from the precursor by itself grows at this compound face's rates, though it would soon cover the face, so such growth may be false. As the precursor lands, a ligand already lets go of much of its hold on the metal, so its binding includes that, and its first barriers aren't those of the whole molecule. Whether a search finds such a form is partly chance, and can make similar precursors' binding differ by over 2 eV. The precursor's carbon has no sink in the model's main runs, so any that stays shuts the face, and limits the growth by assumption. A lack of deposition by the precursor alone, or a window's upper end, is therefore no sign that it's stable. In the other limit, if its carbon can also become graphite with no barrier, which may be too easy, the precursor alone first goes on depositing at 625 °C in rev-vdW-DF2. Only bare C atoms and chains become graphite, so any other fragments can jam the face, and delay that by over 100 K. Near or below the simulated amounts of Cu* and N*, DFT's layers rebuild the face or react, so their saturation is unsure, and a real face may go on reacting.", "rev-vdW-DF2": 323.0, "r²SCAN+rVV10": 323.0, "optB88-vdW": 323.0, "RPBE": 323.0}, {"member": "[Cu(iPr-amd)]2", "note": "Perhaps lower in rev-vdW-DF2, r²SCAN+rVV10, optB88-vdW and RPBE. As the precursor lands, a ligand already lets go of much of its hold on the metal, so its binding includes that, and its first barriers aren't those of the whole molecule. Whether a search finds such a form is partly chance, and can make similar precursors' binding differ by over 2 eV. The precursor's carbon has no sink in the model's main runs, so any that stays shuts the face, and limits the growth by assumption. A lack of deposition by the precursor alone, or a window's upper end, is therefore no sign that it's stable. In the other limit, if its carbon can also become graphite with no barrier, which may be too easy, the precursor alone still stops up to 650 °C in rev-vdW-DF2. Other residues, or fragments that don't reach bare C, can still shut the face, so that is no sign of stability either. Near or below the simulated amounts of N*, DFT's layers rebuild the face or react, so their saturation is unsure, and a real face may go on reacting.", "rev-vdW-DF2": 323.0, "r²SCAN+rVV10": 323.0, "optB88-vdW": 323.0, "RPBE": 323.0}], "agreement": {"margin": 25.0, "all methods but RPBE": {"on_each_member's_sign": {"agree": 9, "disagree": 0}, "on_each_pair's_order": {"agree": 14, "disagree": 0, "too_close_to_tell": 22}}, "all methods": {"on_each_member's_sign": {"agree": 9, "disagree": 0}, "on_each_pair's_order": {"agree": 7, "disagree": 0, "too_close_to_tell": 29}}, "r²SCAN+rVV10 against rev-vdW-DF2": {"on_each_member's_sign": {"agree": 9, "disagree": 0}, "on_each_pair's_order": {"agree": 14, "disagree": 0, "too_close_to_tell": 22}, "mean_difference": -5.56, "mean_absolute_difference_as_percent_of_the_mean_size": 1.6, "mean_absolute_difference_in_changes_between_members_as_percent_of_their_mean_size": 25.0}, "optB88-vdW against rev-vdW-DF2": {"on_each_member's_sign": {"agree": 9, "disagree": 0}, "on_each_pair's_order": {"agree": 14, "disagree": 0, "too_close_to_tell": 22}, "mean_difference": 2.78, "mean_absolute_difference_as_percent_of_the_mean_size": 0.8, "mean_absolute_difference_in_changes_between_members_as_percent_of_their_mean_size": 12.5}, "RPBE against rev-vdW-DF2": {"on_each_member's_sign": {"agree": 9, "disagree": 0}, "on_each_pair's_order": {"agree": 7, "disagree": 0, "too_close_to_tell": 29}, "mean_difference": -2.78, "mean_absolute_difference_as_percent_of_the_mean_size": 5.6, "mean_absolute_difference_in_changes_between_members_as_percent_of_their_mean_size": 87.5}}}, {"quantity": "the lowest temperature at which the precursor by itself goes on depositing if its carbon can also become graphite with no barrier, in K", "methods_and_checks": ["Our own mean-field simulations of thermal ALD on one face of the film, every 25 °C from 50 to 650 °C, with rate constants from plane-wave DFT: rev-vdW-DF2's structures and vibrations, and each functional's single points. Doses are 10 Pa of the precursor for 2 s and 100 Pa of each co-reactant for 10 s. optB88-vdW is close kin to rev-vdW-DF2, and RPBE has no dispersion, which can give a molecule a false barrier to landing. The model has only the film's own surface and buries free carbon only where a quantity says so, so it can miss the decomposition that ends a real window. It assumes that by-products never return, so that an uphill cycle can run, that a dose of Si or B limits itself, and that just one layer of a compound film can react in a cycle, and mixes freely. It also assumes that H and a co-reactant's own species don't crowd the precursor's, though in DFT's layers they do. Many windows rest on that, so a note gives rev-vdW-DF2's value with shared crowding where it differs. Each cycle has its own list of steps, whose choice can change a carbon-bearing precursor's growth hundreds of times, and decide whether there is any. A full layer can jam, since a step's products need their whole size in it, which can give a false lack of growth. Growth can be very sensitive to those sizes: making one residue 7% smaller cut one cycle's a hundredfold, and giving fragments that differ only in H their own sizes, in place of one, moved some onsets by over 200 K, in several functionals alike. Growth counts as the film's where it's near its composition, the precursor doesn't go on depositing with its residues, and no one foreign solid stays favoured, with over one atom a nm² of its foreign elements on the face, through all the doses (in unlimited growth, the precursor's) of the last cycle, or of most of the last ones where they swing. One usually is after some dose, so a real film may be impure. Growth doesn't count as self-limited where a longer dose of the precursor, or of a co-reactant with Al or Zn, was found to raise the deposit steeply, to several layers. All four functionals put every checked deposition from a halide, a carbonyl or RuO4 too far uphill, by about half of its enthalpy's mean size, so a lack of growth, or etching, may be false even where they agree. This model missed our pass mark against published processes (70% of each outcome right, and temperatures within 50 K, better than guessing their median and 75% in order). So did an earlier version, whose cases guided its changes. It ran at its own doses, on flat faces, and is fitted to no case, but wasn't built blind to any. Growth counted, self-limited or not, at any temperature that the paper tried, unless one foreign solid stayed favoured. The figures are rev-vdW-DF2's. Its new cases are too few for a pass. Of 6 processes that grew the metal, it grew it in 3, but all of those are just old cases with one more dose. In 6 that grew an oxide or a nitride, it grew no metal, but nothing else either. For 7 precursors, its temperatures of decomposition were a mean 219 K from the published ones (42% of the absolute temperature; +162 K with its sign), or 120 K (23%; +40 K) if their carbon can become graphite, against 85 K for guessing their median. Many of the published ones are only upper bounds, and one is disputed. On the old cases, which are no test of the changes, it grew the metal in 19 of the 24 that did (RPBE in 4, and rev-vdW-DF2 in 2 if every adsorbate crowds every other), and wrongly in 3 of the 11 that didn't. It was off by 78 K (16%; +58 K) in 18 lowest reported temperatures of growth, against 47 K for guessing, and by 267 K (50%; +255 K) in 8 of decomposition, or 126 K (24%; +37 K) with graphite, against 86 K. Temperatures outside 50 to 650 °C count as those ends, and without graphite 9 of the 15 precursors didn't decompose below 650 °C. Most of the processes that grew the metal burn the ligands of Ru, Rh or Ir, and none confirms the model's growth from a chloride, or of a silicide or an aluminide. The model also missed our pass mark on published processes for Co, Cu, Ni, Pt, W and four nitrides, with no silicide or aluminide among them. They were listed beforehand, but the model was then changed after runs on closely related cycles, and a few weren't calculated. In rev-vdW-DF2 it grew the metal in 13 of 15 that did (7 if every adsorbate crowds every other, and 4 in RPBE), though two of those were only a Cu precursor's own decomposition. The count stayed at 13 until more of nitrogen's steps were added, which made it 14, but that came after these results had been seen, so the gain is no test. It grew the metal in just 2 of 12 more that had been set aside as poorer tests. It grew a conducting nitride in 2 of 10 that did, and only from 450 °C. Of 28 that gave an oxide, another nitride or nothing, it wrongly grew the conductor in 11 (4 with that crowding), and nothing in 14. With O₂ or O₃ as the only co-reactant, all 12 processes of Co, Cu, Ni and W really gave oxides, but it gave the metal in 7. It was off by a mean 122 K (23% of the absolute temperature; +89 K with its sign) in 11 lowest reported temperatures of growth, most of all on the nitrides, against 79 K for guessing their median. In 11 temperatures of decomposition, many only bounds and none on Cu or Ni, it was off by 264 K (51%; +264 K), or 135 K (26%; +84 K) with graphite, against 66 K. Those figures count as 650 °C the 2 that didn't grow below that, and the 7 that didn't decompose (1 with graphite)."], "members": [{"member": "Cu(P(CH3)3)(acac)", "note": "No temperature can be given in rev-vdW-DF2, r²SCAN+rVV10, optB88-vdW and RPBE. As the precursor lands, a ligand already lets go of much of its hold on the metal, so its binding includes that, and its first barriers aren't those of the whole molecule. Whether a search finds such a form is partly chance, and can make similar precursors' binding differ by over 2 eV. The precursor's carbon has no sink in the model's main runs, so any that stays shuts the face, and limits the growth by assumption. A lack of deposition by the precursor alone, or a window's upper end, is therefore no sign that it's stable. In the other limit, if its carbon can also become graphite with no barrier, which may be too easy, the precursor alone still stops up to 650 °C in rev-vdW-DF2. Other residues, or fragments that don't reach bare C, can still shut the face, so that is no sign of stability either. Near or below the simulated amounts of O*, DFT's layers rebuild the face or react, so their saturation is unsure, and a real face may go on reacting."}, {"member": "Cu(P(CH3)3)Cp", "note": "With shared crowding, 573 K. As the precursor lands, a ligand already lets go of much of its hold on the metal, so its binding includes that, and its first barriers aren't those of the whole molecule. Whether a search finds such a form is partly chance, and can make similar precursors' binding differ by over 2 eV. The precursor's carbon has no sink in the model's main runs, so any that stays shuts the face, and limits the growth by assumption. A lack of deposition by the precursor alone, or a window's upper end, is therefore no sign that it's stable. In the other limit, if its carbon can also become graphite with no barrier, which may be too easy, the precursor alone first goes on depositing at 325 °C in rev-vdW-DF2. Only bare C atoms and chains become graphite, so any other fragments can jam the face, and delay that by over 100 K. Near or below the simulated amounts of Cu* and CH*, DFT's layers rebuild the face or react, so their saturation is unsure, and a real face may go on reacting.", "rev-vdW-DF2": 598.0, "r²SCAN+rVV10": 623.0, "optB88-vdW": 598.0, "RPBE": 673.0}, {"member": "Cu(acac)2", "note": "No temperature can be given in rev-vdW-DF2, r²SCAN+rVV10, optB88-vdW and RPBE. As the precursor lands, a ligand already lets go of much of its hold on the metal, so its binding includes that, and its first barriers aren't those of the whole molecule. Whether a search finds such a form is partly chance, and can make similar precursors' binding differ by over 2 eV. The precursor's carbon has no sink in the model's main runs, so any that stays shuts the face, and limits the growth by assumption. A lack of deposition by the precursor alone, or a window's upper end, is therefore no sign that it's stable. In the other limit, if its carbon can also become graphite with no barrier, which may be too easy, the precursor alone still stops up to 650 °C in rev-vdW-DF2. Other residues, or fragments that don't reach bare C, can still shut the face, so that is no sign of stability either. Near or below the simulated amounts of O*, DFT's layers rebuild the face or react, so their saturation is unsure, and a real face may go on reacting."}, {"member": "Cu(dmap)2", "note": "No temperature can be given in rev-vdW-DF2, r²SCAN+rVV10, optB88-vdW and RPBE. As the precursor lands, a ligand already lets go of much of its hold on the metal, so its binding includes that, and its first barriers aren't those of the whole molecule. Whether a search finds such a form is partly chance, and can make similar precursors' binding differ by over 2 eV. The precursor's carbon has no sink in the model's main runs, so any that stays shuts the face, and limits the growth by assumption. A lack of deposition by the precursor alone, or a window's upper end, is therefore no sign that it's stable. In the other limit, if its carbon can also become graphite with no barrier, which may be too easy, the precursor alone still stops up to 650 °C in rev-vdW-DF2. Other residues, or fragments that don't reach bare C, can still shut the face, so that is no sign of stability either. Near or below the simulated amounts of Cu*, dmap* and O*, DFT's layers rebuild the face or react, so their saturation is unsure, and a real face may go on reacting."}, {"member": "Cu(hfac)(cod)", "note": "No temperature can be given in rev-vdW-DF2, r²SCAN+rVV10, optB88-vdW and RPBE. As the precursor lands, a ligand already lets go of much of its hold on the metal, so its binding includes that, and its first barriers aren't those of the whole molecule. Whether a search finds such a form is partly chance, and can make similar precursors' binding differ by over 2 eV. The precursor's carbon has no sink in the model's main runs, so any that stays shuts the face, and limits the growth by assumption. A lack of deposition by the precursor alone, or a window's upper end, is therefore no sign that it's stable. In the other limit, if its carbon can also become graphite with no barrier, which may be too easy, the precursor alone still stops up to 650 °C in rev-vdW-DF2. Other residues, or fragments that don't reach bare C, can still shut the face, so that is no sign of stability either. Near or below the simulated amounts of F*, DFT's layers rebuild the face or react, so their saturation is unsure, and a real face may go on reacting."}, {"member": "Cu(hfac)(vtms)", "note": "No temperature can be given in rev-vdW-DF2, r²SCAN+rVV10, optB88-vdW and RPBE. The precursor's carbon has no sink in the model's main runs, so any that stays shuts the face, and limits the growth by assumption. A lack of deposition by the precursor alone, or a window's upper end, is therefore no sign that it's stable. In the other limit, if its carbon can also become graphite with no barrier, which may be too easy, the precursor alone still stops up to 650 °C in rev-vdW-DF2. Other residues, or fragments that don't reach bare C, can still shut the face, so that is no sign of stability either. Near or below the simulated amounts of F*, DFT's layers rebuild the face or react, so their saturation is unsure, and a real face may go on reacting."}, {"member": "Cu(hfac)2", "note": "No temperature can be given in rev-vdW-DF2, r²SCAN+rVV10, optB88-vdW and RPBE. As the precursor lands, a ligand already lets go of much of its hold on the metal, so its binding includes that, and its first barriers aren't those of the whole molecule. Whether a search finds such a form is partly chance, and can make similar precursors' binding differ by over 2 eV. The precursor's carbon has no sink in the model's main runs, so any that stays shuts the face, and limits the growth by assumption. A lack of deposition by the precursor alone, or a window's upper end, is therefore no sign that it's stable. In the other limit, if its carbon can also become graphite with no barrier, which may be too easy, the precursor alone still stops up to 650 °C in rev-vdW-DF2. Other residues, or fragments that don't reach bare C, can still shut the face, so that is no sign of stability either. Near or below the simulated amounts of F*, DFT's layers rebuild the face or react, so their saturation is unsure, and a real face may go on reacting."}, {"member": "[Cu(Me-amd)]2", "note": "No temperature can be given in r²SCAN+rVV10, optB88-vdW and RPBE. With shared crowding, none. Any metal from the precursor by itself grows at this compound face's rates, though it would soon cover the face, so such growth may be false. As the precursor lands, a ligand already lets go of much of its hold on the metal, so its binding includes that, and its first barriers aren't those of the whole molecule. Whether a search finds such a form is partly chance, and can make similar precursors' binding differ by over 2 eV. The precursor's carbon has no sink in the model's main runs, so any that stays shuts the face, and limits the growth by assumption. A lack of deposition by the precursor alone, or a window's upper end, is therefore no sign that it's stable. In the other limit, if its carbon can also become graphite with no barrier, which may be too easy, the precursor alone first goes on depositing at 625 °C in rev-vdW-DF2. Only bare C atoms and chains become graphite, so any other fragments can jam the face, and delay that by over 100 K. Near or below the simulated amounts of Cu* and N*, DFT's layers rebuild the face or react, so their saturation is unsure, and a real face may go on reacting.", "rev-vdW-DF2": 898.0}, {"member": "[Cu(iPr-amd)]2", "note": "No temperature can be given in rev-vdW-DF2, r²SCAN+rVV10, optB88-vdW and RPBE. As the precursor lands, a ligand already lets go of much of its hold on the metal, so its binding includes that, and its first barriers aren't those of the whole molecule. Whether a search finds such a form is partly chance, and can make similar precursors' binding differ by over 2 eV. The precursor's carbon has no sink in the model's main runs, so any that stays shuts the face, and limits the growth by assumption. A lack of deposition by the precursor alone, or a window's upper end, is therefore no sign that it's stable. In the other limit, if its carbon can also become graphite with no barrier, which may be too easy, the precursor alone still stops up to 650 °C in rev-vdW-DF2. Other residues, or fragments that don't reach bare C, can still shut the face, so that is no sign of stability either. Near or below the simulated amounts of N*, DFT's layers rebuild the face or react, so their saturation is unsure, and a real face may go on reacting."}]}, {"quantity": "the width of the film's window of self-limited growth up to 400 °C, in K (25 for each temperature in it)", "methods_and_checks": ["Our own mean-field simulations of thermal ALD on one face of the film, every 25 °C from 50 to 650 °C, with rate constants from plane-wave DFT: rev-vdW-DF2's structures and vibrations, and each functional's single points. Doses are 10 Pa of the precursor for 2 s and 100 Pa of each co-reactant for 10 s. optB88-vdW is close kin to rev-vdW-DF2, and RPBE has no dispersion, which can give a molecule a false barrier to landing. The model has only the film's own surface and buries free carbon only where a quantity says so, so it can miss the decomposition that ends a real window. It assumes that by-products never return, so that an uphill cycle can run, that a dose of Si or B limits itself, and that just one layer of a compound film can react in a cycle, and mixes freely. It also assumes that H and a co-reactant's own species don't crowd the precursor's, though in DFT's layers they do. Many windows rest on that, so a note gives rev-vdW-DF2's value with shared crowding where it differs. Each cycle has its own list of steps, whose choice can change a carbon-bearing precursor's growth hundreds of times, and decide whether there is any. A full layer can jam, since a step's products need their whole size in it, which can give a false lack of growth. Growth can be very sensitive to those sizes: making one residue 7% smaller cut one cycle's a hundredfold, and giving fragments that differ only in H their own sizes, in place of one, moved some onsets by over 200 K, in several functionals alike. Growth counts as the film's where it's near its composition, the precursor doesn't go on depositing with its residues, and no one foreign solid stays favoured, with over one atom a nm² of its foreign elements on the face, through all the doses (in unlimited growth, the precursor's) of the last cycle, or of most of the last ones where they swing. One usually is after some dose, so a real film may be impure. Growth doesn't count as self-limited where a longer dose of the precursor, or of a co-reactant with Al or Zn, was found to raise the deposit steeply, to several layers. All four functionals put every checked deposition from a halide, a carbonyl or RuO4 too far uphill, by about half of its enthalpy's mean size, so a lack of growth, or etching, may be false even where they agree. This model missed our pass mark against published processes (70% of each outcome right, and temperatures within 50 K, better than guessing their median and 75% in order). So did an earlier version, whose cases guided its changes. It ran at its own doses, on flat faces, and is fitted to no case, but wasn't built blind to any. Growth counted, self-limited or not, at any temperature that the paper tried, unless one foreign solid stayed favoured. The figures are rev-vdW-DF2's. Its new cases are too few for a pass. Of 6 processes that grew the metal, it grew it in 3, but all of those are just old cases with one more dose. In 6 that grew an oxide or a nitride, it grew no metal, but nothing else either. For 7 precursors, its temperatures of decomposition were a mean 219 K from the published ones (42% of the absolute temperature; +162 K with its sign), or 120 K (23%; +40 K) if their carbon can become graphite, against 85 K for guessing their median. Many of the published ones are only upper bounds, and one is disputed. On the old cases, which are no test of the changes, it grew the metal in 19 of the 24 that did (RPBE in 4, and rev-vdW-DF2 in 2 if every adsorbate crowds every other), and wrongly in 3 of the 11 that didn't. It was off by 78 K (16%; +58 K) in 18 lowest reported temperatures of growth, against 47 K for guessing, and by 267 K (50%; +255 K) in 8 of decomposition, or 126 K (24%; +37 K) with graphite, against 86 K. Temperatures outside 50 to 650 °C count as those ends, and without graphite 9 of the 15 precursors didn't decompose below 650 °C. Most of the processes that grew the metal burn the ligands of Ru, Rh or Ir, and none confirms the model's growth from a chloride, or of a silicide or an aluminide. The model also missed our pass mark on published processes for Co, Cu, Ni, Pt, W and four nitrides, with no silicide or aluminide among them. They were listed beforehand, but the model was then changed after runs on closely related cycles, and a few weren't calculated. In rev-vdW-DF2 it grew the metal in 13 of 15 that did (7 if every adsorbate crowds every other, and 4 in RPBE), though two of those were only a Cu precursor's own decomposition. The count stayed at 13 until more of nitrogen's steps were added, which made it 14, but that came after these results had been seen, so the gain is no test. It grew the metal in just 2 of 12 more that had been set aside as poorer tests. It grew a conducting nitride in 2 of 10 that did, and only from 450 °C. Of 28 that gave an oxide, another nitride or nothing, it wrongly grew the conductor in 11 (4 with that crowding), and nothing in 14. With O₂ or O₃ as the only co-reactant, all 12 processes of Co, Cu, Ni and W really gave oxides, but it gave the metal in 7. It was off by a mean 122 K (23% of the absolute temperature; +89 K with its sign) in 11 lowest reported temperatures of growth, most of all on the nitrides, against 79 K for guessing their median. In 11 temperatures of decomposition, many only bounds and none on Cu or Ni, it was off by 264 K (51%; +264 K), or 135 K (26%; +84 K) with graphite, against 66 K. Those figures count as 650 °C the 2 that didn't grow below that, and the 7 that didn't decompose (1 with graphite)."], "members": [{"member": "Cu(P(CH3)3)(acac)", "note": "As the precursor lands, a ligand already lets go of much of its hold on the metal, so its binding includes that, and its first barriers aren't those of the whole molecule. Whether a search finds such a form is partly chance, and can make similar precursors' binding differ by over 2 eV. The precursor's carbon has no sink in the model's main runs, so any that stays shuts the face, and limits the growth by assumption. A lack of deposition by the precursor alone, or a window's upper end, is therefore no sign that it's stable. In the other limit, if its carbon can also become graphite with no barrier, which may be too easy, the precursor alone still stops up to 650 °C in rev-vdW-DF2. Other residues, or fragments that don't reach bare C, can still shut the face, so that is no sign of stability either. Near or below the simulated amounts of O*, DFT's layers rebuild the face or react, so their saturation is unsure, and a real face may go on reacting.", "rev-vdW-DF2": 0.0, "r²SCAN+rVV10": 0.0, "optB88-vdW": 0.0, "RPBE": 0.0}, {"member": "Cu(P(CH3)3)Cp", "note": "As the precursor lands, a ligand already lets go of much of its hold on the metal, so its binding includes that, and its first barriers aren't those of the whole molecule. Whether a search finds such a form is partly chance, and can make similar precursors' binding differ by over 2 eV. The precursor's carbon has no sink in the model's main runs, so any that stays shuts the face, and limits the growth by assumption. A lack of deposition by the precursor alone, or a window's upper end, is therefore no sign that it's stable. In the other limit, if its carbon can also become graphite with no barrier, which may be too easy, the precursor alone first goes on depositing at 325 °C in rev-vdW-DF2. Only bare C atoms and chains become graphite, so any other fragments can jam the face, and delay that by over 100 K. In rev-vdW-DF2 at 50 to 400 °C a dose converts or removes nearly all of the main solid in the one layer within reach, so with a deeper reach it might go on. Near or below the simulated amounts of Cu* and CH*, DFT's layers rebuild the face or react, so their saturation is unsure, and a real face may go on reacting.", "rev-vdW-DF2": 0.0, "r²SCAN+rVV10": 0.0, "optB88-vdW": 0.0, "RPBE": 0.0}, {"member": "Cu(acac)2", "note": "As the precursor lands, a ligand already lets go of much of its hold on the metal, so its binding includes that, and its first barriers aren't those of the whole molecule. Whether a search finds such a form is partly chance, and can make similar precursors' binding differ by over 2 eV. The precursor's carbon has no sink in the model's main runs, so any that stays shuts the face, and limits the growth by assumption. A lack of deposition by the precursor alone, or a window's upper end, is therefore no sign that it's stable. In the other limit, if its carbon can also become graphite with no barrier, which may be too easy, the precursor alone still stops up to 650 °C in rev-vdW-DF2. Other residues, or fragments that don't reach bare C, can still shut the face, so that is no sign of stability either. Near or below the simulated amounts of O*, DFT's layers rebuild the face or react, so their saturation is unsure, and a real face may go on reacting.", "rev-vdW-DF2": 0.0, "r²SCAN+rVV10": 0.0, "optB88-vdW": 0.0, "RPBE": 0.0}, {"member": "Cu(dmap)2", "note": "As the precursor lands, a ligand already lets go of much of its hold on the metal, so its binding includes that, and its first barriers aren't those of the whole molecule. Whether a search finds such a form is partly chance, and can make similar precursors' binding differ by over 2 eV. The precursor's carbon has no sink in the model's main runs, so any that stays shuts the face, and limits the growth by assumption. A lack of deposition by the precursor alone, or a window's upper end, is therefore no sign that it's stable. In the other limit, if its carbon can also become graphite with no barrier, which may be too easy, the precursor alone still stops up to 650 °C in rev-vdW-DF2. Other residues, or fragments that don't reach bare C, can still shut the face, so that is no sign of stability either. Near or below the simulated amounts of Cu*, dmap* and O*, DFT's layers rebuild the face or react, so their saturation is unsure, and a real face may go on reacting.", "rev-vdW-DF2": 0.0, "r²SCAN+rVV10": 0.0, "optB88-vdW": 0.0, "RPBE": 0.0}, {"member": "Cu(hfac)(cod)", "note": "As the precursor lands, a ligand already lets go of much of its hold on the metal, so its binding includes that, and its first barriers aren't those of the whole molecule. Whether a search finds such a form is partly chance, and can make similar precursors' binding differ by over 2 eV. The precursor's carbon has no sink in the model's main runs, so any that stays shuts the face, and limits the growth by assumption. A lack of deposition by the precursor alone, or a window's upper end, is therefore no sign that it's stable. In the other limit, if its carbon can also become graphite with no barrier, which may be too easy, the precursor alone still stops up to 650 °C in rev-vdW-DF2. Other residues, or fragments that don't reach bare C, can still shut the face, so that is no sign of stability either. Near or below the simulated amounts of F*, DFT's layers rebuild the face or react, so their saturation is unsure, and a real face may go on reacting.", "rev-vdW-DF2": 0.0, "r²SCAN+rVV10": 0.0, "optB88-vdW": 0.0, "RPBE": 0.0}, {"member": "Cu(hfac)(vtms)", "note": "The precursor's carbon has no sink in the model's main runs, so any that stays shuts the face, and limits the growth by assumption. A lack of deposition by the precursor alone, or a window's upper end, is therefore no sign that it's stable. In the other limit, if its carbon can also become graphite with no barrier, which may be too easy, the precursor alone still stops up to 650 °C in rev-vdW-DF2. Other residues, or fragments that don't reach bare C, can still shut the face, so that is no sign of stability either. Near or below the simulated amounts of F*, DFT's layers rebuild the face or react, so their saturation is unsure, and a real face may go on reacting.", "rev-vdW-DF2": 0.0, "r²SCAN+rVV10": 0.0, "optB88-vdW": 0.0, "RPBE": 0.0}, {"member": "Cu(hfac)2", "note": "As the precursor lands, a ligand already lets go of much of its hold on the metal, so its binding includes that, and its first barriers aren't those of the whole molecule. Whether a search finds such a form is partly chance, and can make similar precursors' binding differ by over 2 eV. The precursor's carbon has no sink in the model's main runs, so any that stays shuts the face, and limits the growth by assumption. A lack of deposition by the precursor alone, or a window's upper end, is therefore no sign that it's stable. In the other limit, if its carbon can also become graphite with no barrier, which may be too easy, the precursor alone still stops up to 650 °C in rev-vdW-DF2. Other residues, or fragments that don't reach bare C, can still shut the face, so that is no sign of stability either. Near or below the simulated amounts of F*, DFT's layers rebuild the face or react, so their saturation is unsure, and a real face may go on reacting.", "rev-vdW-DF2": 0.0, "r²SCAN+rVV10": 0.0, "optB88-vdW": 0.0, "RPBE": 0.0}, {"member": "[Cu(Me-amd)]2", "note": "Any metal from the precursor by itself grows at this compound face's rates, though it would soon cover the face, so such growth may be false. As the precursor lands, a ligand already lets go of much of its hold on the metal, so its binding includes that, and its first barriers aren't those of the whole molecule. Whether a search finds such a form is partly chance, and can make similar precursors' binding differ by over 2 eV. The precursor's carbon has no sink in the model's main runs, so any that stays shuts the face, and limits the growth by assumption. A lack of deposition by the precursor alone, or a window's upper end, is therefore no sign that it's stable. In the other limit, if its carbon can also become graphite with no barrier, which may be too easy, the precursor alone first goes on depositing at 625 °C in rev-vdW-DF2. Only bare C atoms and chains become graphite, so any other fragments can jam the face, and delay that by over 100 K. At 325 °C in optB88-vdW the cycles don't settle, but swing, and their mean is given. Such swings need the model's uniform layer, and may not be real. Near or below the simulated amounts of Cu* and N*, DFT's layers rebuild the face or react, so their saturation is unsure, and a real face may go on reacting.", "rev-vdW-DF2": 0.0, "r²SCAN+rVV10": 0.0, "optB88-vdW": 0.0, "RPBE": 0.0}, {"member": "[Cu(iPr-amd)]2", "note": "As the precursor lands, a ligand already lets go of much of its hold on the metal, so its binding includes that, and its first barriers aren't those of the whole molecule. Whether a search finds such a form is partly chance, and can make similar precursors' binding differ by over 2 eV. The precursor's carbon has no sink in the model's main runs, so any that stays shuts the face, and limits the growth by assumption. A lack of deposition by the precursor alone, or a window's upper end, is therefore no sign that it's stable. In the other limit, if its carbon can also become graphite with no barrier, which may be too easy, the precursor alone still stops up to 650 °C in rev-vdW-DF2. Other residues, or fragments that don't reach bare C, can still shut the face, so that is no sign of stability either. At 225 to 250 °C in rev-vdW-DF2; 200 to 250 °C in optB88-vdW the cycles don't settle, but swing, and their mean is given. Such swings need the model's uniform layer, and may not be real. Near or below the simulated amounts of N*, DFT's layers rebuild the face or react, so their saturation is unsure, and a real face may go on reacting.", "rev-vdW-DF2": 0.0, "r²SCAN+rVV10": 0.0, "optB88-vdW": 0.0, "RPBE": 0.0}, {"member": "[CuCl]3", "note": "For this halide the functionals may err downhill. rev-vdW-DF2's enthalpy of 1/4 [CuCl]4(g) → Cu(s) + 1/2 Cl2(g) at 25 °C is 0.72 eV, 28% under ωB97M-V's 1.00 (which uses the metal's measured sublimation), and optB88-vdW's is near it. So their growth, above all by the precursor alone, may be false or begin too cold. Any metal from the precursor by itself grows at this compound face's rates, though it would soon cover the face, so such growth may be false. AlCl3 leaves as fast as its vapour pressure in the model allows at 50 °C in rev-vdW-DF2; 75 to 100 °C in r²SCAN+rVV10; 50 to 100 °C in optB88-vdW. That rate is an upper bound, and the pressure can be several powers of ten off, so any etching, onset or end of growth there is unsure. In rev-vdW-DF2 CuCl's dose is over 10,000 times its vapour pressure at 50 °C, so it would probably just condense there. The model doesn't let it, so any growth there may be false. At 50 °C in optB88-vdW the cycles don't settle, but swing, and their mean is given. Such swings need the model's uniform layer, and may not be real. In rev-vdW-DF2 at 50 to 400 °C a dose converts or removes nearly all of the main solid in the one layer within reach, so with a deeper reach it might go on. Near or below the simulated amounts of Cu*, CH* and Cl*, DFT's layers rebuild the face or react, so their saturation is unsure, and a real face may go on reacting.", "rev-vdW-DF2": 0.0, "r²SCAN+rVV10": 0.0, "optB88-vdW": 0.0, "RPBE": 0.0}, {"member": "[CuI]3", "note": "For this halide the functionals may err downhill. rev-vdW-DF2's enthalpy of 1/4 [CuI]4(g) → Cu(s) + 1/2 I2(g) at 25 °C is 0.16 eV, 62% under ωB97M-V's 0.42 (which uses the metal's measured sublimation), and optB88-vdW's is near it. So their growth, above all by the precursor alone, may be false or begin too cold. Any metal from the precursor by itself grows at this compound face's rates, though it would soon cover the face, so such growth may be false. AlI3 leaves as fast as its vapour pressure in the model allows at 50 to 100 °C in optB88-vdW. That rate is an upper bound, and the pressure can be several powers of ten off, so any etching, onset or end of growth there is unsure. In rev-vdW-DF2 CuI's dose is over 10,000 times its vapour pressure at 50 to 175 °C, so it would probably just condense there. The model doesn't let it, so any growth there may be false. At 50 °C in rev-vdW-DF2; 50 to 75 °C in optB88-vdW the cycles don't settle, but swing, and their mean is given. Such swings need the model's uniform layer, and may not be real. In rev-vdW-DF2 at 50 to 275 °C a dose converts or removes nearly all of the main solid in the one layer within reach, so with a deeper reach it might go on. Near or below the simulated amounts of Cu*, CH* and I*, DFT's layers rebuild the face or react, so their saturation is unsure, and a real face may go on reacting.", "rev-vdW-DF2": 0.0, "r²SCAN+rVV10": 0.0, "optB88-vdW": 0.0, "RPBE": 0.0}], "agreement": {"margin": 25.0, "all methods but RPBE": {"on_each_member's_sign": {"agree": 0, "disagree": 0, "too_close_to_tell": 11}, "on_each_pair's_order": {"agree": 0, "disagree": 0, "too_close_to_tell": 55}}, "all methods": {"on_each_member's_sign": {"agree": 0, "disagree": 0, "too_close_to_tell": 11}, "on_each_pair's_order": {"agree": 0, "disagree": 0, "too_close_to_tell": 55}}, "r²SCAN+rVV10 against rev-vdW-DF2": {"on_each_member's_sign": {"agree": 0, "disagree": 0, "too_close_to_tell": 11}, "on_each_pair's_order": {"agree": 0, "disagree": 0, "too_close_to_tell": 55}, "mean_difference": 0.0, "mean_absolute_difference_as_percent_of_the_mean_size": null, "mean_absolute_difference_in_changes_between_members_as_percent_of_their_mean_size": null}, "optB88-vdW against rev-vdW-DF2": {"on_each_member's_sign": {"agree": 0, "disagree": 0, "too_close_to_tell": 11}, "on_each_pair's_order": {"agree": 0, "disagree": 0, "too_close_to_tell": 55}, "mean_difference": 0.0, "mean_absolute_difference_as_percent_of_the_mean_size": null, "mean_absolute_difference_in_changes_between_members_as_percent_of_their_mean_size": null}, "RPBE against rev-vdW-DF2": {"on_each_member's_sign": {"agree": 0, "disagree": 0, "too_close_to_tell": 11}, "on_each_pair's_order": {"agree": 0, "disagree": 0, "too_close_to_tell": 55}, "mean_difference": 0.0, "mean_absolute_difference_as_percent_of_the_mean_size": null, "mean_absolute_difference_in_changes_between_members_as_percent_of_their_mean_size": null}}}]}